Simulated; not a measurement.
{"series": "Adsorption of the hydrides of C, N, O and F on bare NiSi(010), in the setting Pnma, whose b is the shortest axis", "what_changes": "the element", "about": "These values are gathered from the members' own records, and the series may have further members that aren't given here. A pair of members is compared in the methods that have both. The methods disagree on it if two put it in opposite orders, each by more than any stated margin, and it's otherwise too close to tell if one is within that margin. Signs are counted likewise. A percentage is null where the mean size is within the margin. Agreement between methods doesn't show that they're right.", "quantities": [{"quantity": "adsorption energy, in eV", "methods_and_checks": ["Plane-wave PAW DFT, with one adsorbate in a periodic slab's cell. A learned potential proposed the poses, r²SCAN+rVV10 relaxed the best, and the other functionals took its lowest structure, which they relaxed again on metals and left as it was elsewhere, so another form may be lower in them. Each value is for the lowest structure found in which the adsorbate stays whole, counted from the clean slab and the free adsorbate, and is negative for binding. A member that reacted in every start, or in effect in its lowest structure, is missing. Reactions weren't searched for and no barrier was calculated, so a member with no remark on a lower product may be only metastable too. Members can also differ in their cell, as each one's coverage shows, and unlike surfaces in their slab's thickness and in how fully they're ended."], "members": [{"member": "CH4", "note": "0.9 per nm²; no bond to the surface; counted from a metastable form of the clean slab; its class is unchecked against measurements", "r²SCAN+rVV10": -0.19, "rev-vdW-DF2": -0.12, "vdW-DF2": -0.13}, {"member": "NH3", "note": "0.9 per nm²; N bonded to the surface's Si at 1.95 Å; counted from a metastable form of the clean slab; its class is unchecked against measurements", "r²SCAN+rVV10": -1.31, "rev-vdW-DF2": -1.13, "vdW-DF2": -0.74, "RPBE": -0.7}, {"member": "H2O", "note": "0.9 per nm²; O bonded to the surface's Si at 1.90 Å; counted from a metastable form of the clean slab; its class is unchecked against measurements", "r²SCAN+rVV10": -0.81, "rev-vdW-DF2": -0.61, "vdW-DF2": -0.28, "RPBE": -0.27}, {"member": "HF", "note": "0.9 per nm²; F partly bonded to the surface's Ni at 2.30 Å; counted from a metastable form of the clean slab; the search also met a lower product of a reaction, at -2.55 eV in r²SCAN+rVV10; its class is unchecked against measurements", "r²SCAN+rVV10": -0.36, "rev-vdW-DF2": -0.21, "vdW-DF2": -0.18}], "agreement": {"margin": 0.05, "all methods": {"on_each_member's_sign": {"agree": 4, "disagree": 0}, "on_each_pair's_order": {"agree": 5, "disagree": 0, "too_close_to_tell": 1}}, "rev-vdW-DF2 against r²SCAN+rVV10": {"on_each_member's_sign": {"agree": 4, "disagree": 0}, "on_each_pair's_order": {"agree": 6, "disagree": 0}, "mean_difference": 0.15, "mean_absolute_difference_as_percent_of_the_mean_size": 22.5, "mean_absolute_difference_in_changes_between_members_as_percent_of_their_mean_size": 11.0}, "vdW-DF2 against r²SCAN+rVV10": {"on_each_member's_sign": {"agree": 4, "disagree": 0}, "on_each_pair's_order": {"agree": 5, "disagree": 0, "too_close_to_tell": 1}, "mean_difference": 0.335, "mean_absolute_difference_as_percent_of_the_mean_size": 50.2, "mean_absolute_difference_in_changes_between_members_as_percent_of_their_mean_size": 49.3}, "RPBE against r²SCAN+rVV10": {"on_each_member's_sign": {"agree": 2, "disagree": 0}, "on_each_pair's_order": {"agree": 1, "disagree": 0}, "mean_difference": 0.575, "mean_absolute_difference_as_percent_of_the_mean_size": 54.2, "mean_absolute_difference_in_changes_between_members_as_percent_of_their_mean_size": 14.0}}}]}